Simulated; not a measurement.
{"material": "Fd-3m Si(111) on P-3m1 AgScSe₂(10-10)", "family": "junctions of semiconductors and insulators", "design": {"substrate": "AgScSe2", "film": "Si", "fit": 1}, "method": "One abrupt interface between two stoichiometric slabs in vacuum, at 0 K, with the film strained to the substrate. Indices are on the axes of each space group's standard setting. Each crystal was relaxed beforehand in r²SCAN+rVV10 in VASP. The learned potential PET-MAD ranked its faces and endings, and with D3 chose the arrangement, and but for magnetic metals and some other magnets set the film's thinning and inner displacements and each slab's far face, which DFT holds as they are. r²SCAN+rVV10 in our DFT code (PAW, 480 eV, dipole correction) relaxed up to 6 Å on each side of the interface, and the same atoms of each slab alone, for up to three pairs of endings. The values are those of the pair with the highest work of separation less the cost of its two cuts, which is the potential's less what the bare slabs gain in DFT. A bare slab of diamond, Si, Ge or SiC is then run again, as a single point, from parallel and opposed spins on its atoms that lack a fourth neighbour. If that lowers it by over 0.02 J/m², the joined cell is run from the same start. A cell that spin lowers by over 0.005 J/m², and leaves with a force of over 0.3 eV/Å, is relaxed again with it, and each cell's lowest state counts. That is done for the first pair of endings, and for any other that trails it by less than the first's bare slabs gain plus 0.15 J/m², and their ranking then counts each joined cell's gain too. Band edges are those of the unstrained bulk crystals in HSE06, plus any spin–orbit shift, lined up by the atoms' potentials in each slab's middle, and followed to the interface along any field there. The spin–orbit shifts of AgScSe₂ are from r²SCAN in VASP.", "check_against_measurements": {"summary": "The valence offsets were compared with published measurements on 103 pairs, whatever face was measured, and the conduction offsets on 40, many of them derived from measured gaps. They were 0.91 and 0.93 eV off (root mean square). Half of the valence offsets were within 0.38 eV, but 19 missed by over 1 eV, and the worst by 3.9 eV. Sorted afterwards, those with a face that is said to be made neutral by a partly filled plane, or with a warning of a field, did no better than predicting no change, and those with a gap of over 6 eV were about 1.2 eV off. The work and the dipole are unchecked. About a fifth of the library was added after this comparison: most of its magnets, ordered alloys and semimetals, every crystal of over 24 atoms, and those with Pr, Nd or a noble gas.", "properties": {"valence offset": {"bar": "missed, with a mean error in a change of 0.92 eV, against a bar of 0.35 and 1.76 for predicting no change", "least_change_taken_as_resolved": "0.95 eV"}, "conduction offset": {"bar": "missed, with a mean error in a change of 0.70 eV, against a bar of 0.35 and 1.42 for predicting no change", "least_change_taken_as_resolved": "0.95 eV"}}}, "known_limit": "Our DFT code often warns that a k-mesh, which is shifted off Γ, lacks the crystal's symmetry. For 107 bulk crystals with that warning, the HSE06 gaps were within 0.1 eV of VASP's. Its effect on the slabs is untested.", "warnings": ["Nothing tests how far the two crystals would react in time, or whether this interface could be grown. Other faces, endings or oxygen contents can give very different values."], "caution": "Some of these results are doubtful; see the notes after them.", "substrate": {"formula": "AgScSe2", "space_group": "P-3m1", "lattice_lengths_A": [3.885, 3.885, 6.591], "face": "(10-10)", "cells_in_the_ending": 1, "outer_planes_before_relaxing": "Se, AgSc at 1.1 Å, Se at 2.2 Å", "on_the_relaxed_bare_face": "each element's outermost atom lies at a depth of 0.0 Å for Se, 1.2 Å for Ag and 1.2 Å for Sc", "hse06_gap_eV": 1.35, "r2scan_rvv10_gap_without_spin_orbit_coupling_eV": 0.91, "spin_orbit_coupling_included": true, "bare_ionisation_energy_eV": 5.8, "bare_electron_affinity_eV": 4.45}, "film": {"formula": "Si", "space_group": "Fd-3m", "lattice_lengths_A": [5.431, 5.431, 5.431], "face": "(111)", "cells_in_the_ending": 1, "outer_planes_before_relaxing": "Si, Si at 0.8 Å", "note": "The lattice lengths are the unstrained crystal's, and the bare levels the strained film's.", "hse06_gap_eV": 1.12, "r2scan_rvv10_gap_without_spin_orbit_coupling_eV": 0.72, "spin_orbit_coupling_included": false, "bare_ionisation_energy_eV": 5.18, "bare_electron_affinity_eV": 4.06}, "fit": "2 cells of Si(111) on 1 of AgScSe₂(10-10), with [10-1] along [1-210], in 25.6 Å² and 62 atoms; the film is strained by +1.2% and −0.9% in the plane and +0.1% along its normal", "values": {"valence_offset_eV": 0.49, "conduction_offset_eV": 0.26, "work_of_separation_J_per_m2": 1.91, "shortest_distance_across_A": 2.34, "interface_dipole_eV": -0.13, "alignment": "staggered (type II), with the lower conduction edge in AgScSe₂ and the higher valence edge in Si"}, "standard_errors": {}, "definitions": {"valence_offset_eV": "The film's valence edge less the substrate's.", "conduction_offset_eV": "The film's conduction edge less the substrate's.", "work_of_separation_J_per_m2": "The energy to part the interface into two relaxed slabs, with the film still strained.", "shortest_distance_across_A": "The shortest distance between an atom of the substrate and one of the film.", "interface_dipole_eV": "How far joining raises the film's levels against the substrate's, from where a common vacuum level puts them."}, "search": ["the learned potential PET-MAD, with D3's dispersion, relaxed 32 placings, and has a work of separation of 1.88 J/m² for this one", "AgScSe₂ ends, before relaxing and in one cell of its face, in Se, AgSc at 1.1 Å, Se at 2.2 Å", "Si ends, before relaxing and in one cell of its face, in Si, Si at 0.8 Å", "the far face of Si, away from the interface, is capped with hydrogen, which the count of atoms includes"], "other_endings": [], "bonding": "shortest distance across 2.34 Å (Si–Se, the film's atom first); contacts within 1.17 times their covalent radii and 0.7 Å of both atoms' shortest: Si–Se 3.9 per nm² at 2.34 Å, Si–Ag 3.9 per nm² at 2.46 Å", "structure": {"cell_A": [[3.885, 0.0, 0.0], [0.0, 6.591, 0.0], [0.0, 0.0, 64.0]], "symbols": "Se Ag Sc Se Se Ag Sc Se Se Ag Sc Se Se Ag Sc Se Se Ag Sc Se Se Ag Sc Se Se Ag Sc Se Si Si Si Si Si Si Si Si Si Si Si Si Si Si Si Si H Si Si Si Si Si Si Si Si Si Si Si Si Si Si Si Si H", "substrate_atoms": 28, "positions_from_the_learned_potential_A": [[1.94, 1.6, 7.74], [3.88, 6.53, 8.98], [3.88, 2.93, 8.92], [1.94, 4.68, 9.83], [3.88, 1.69, 11.22], [1.94, 6.48, 12.16], [1.94, 3.29, 12.22], [0.0, 4.83, 13.33], [1.94, 1.76, 14.45], [0.0, 0.0, 15.57], [0.0, 3.3, 15.57], [1.94, 4.83, 16.7], [0.0, 1.76, 17.82], [1.94, 0.0, 18.94], [1.94, 3.3, 18.94], [3.89, 4.83, 20.06], [1.94, 1.76, 21.18], [0.0, 0.0, 22.3], [0.0, 3.3, 22.3], [1.94, 4.83, 23.42], [0.0, 1.76, 24.55], [1.93, 0.01, 25.68], [1.94, 3.3, 25.64], [0.0, 4.85, 26.77], [1.95, 1.77, 27.92], [0.02, 0.53, 29.63], [0.0, 3.34, 28.92], [1.95, 4.99, 29.94], [3.88, 3.76, 54.77], [1.93, 2.67, 54.02], [1.94, 2.67, 51.66], [3.88, 1.58, 50.88], [3.88, 1.58, 48.54], [3.88, 3.79, 47.75], [3.88, 3.78, 45.4], [1.94, 2.69, 44.62], [1.94, 2.68, 42.26], [3.88, 1.6, 41.48], [3.88, 1.58, 39.12], [3.88, 3.79, 38.34], [0.0, 3.79, 35.98], [1.95, 2.7, 35.18], [1.95, 2.66, 32.82], [0.0, 1.68, 31.88], [3.87, 3.75, 56.26], [1.93, 0.46, 54.77], [3.87, 5.97, 54.02], [0.0, 5.96, 51.66], [1.94, 4.88, 50.88], [1.94, 4.88, 48.54], [1.94, 0.5, 47.75], [1.94, 0.48, 45.4], [3.88, 5.99, 44.62], [3.88, 5.98, 42.26], [1.94, 4.89, 41.48], [1.94, 4.88, 39.12], [1.94, 0.5, 38.34], [1.95, 0.51, 36.01], [0.01, 6.02, 35.23], [0.01, 6.11, 32.89], [1.95, 4.92, 32.25], [1.93, 0.46, 56.26]], "relaxed_positions_A": [[1.94, 1.6, 7.74], [3.88, 6.53, 8.98], [3.88, 2.93, 8.92], [1.94, 4.68, 9.83], [3.88, 1.69, 11.22], [1.94, 6.48, 12.16], [1.94, 3.29, 12.22], [0.0, 4.83, 13.33], [1.94, 1.76, 14.45], [0.0, 0.0, 15.57], [0.0, 3.3, 15.57], [1.94, 4.83, 16.7], [0.0, 1.76, 17.82], [1.94, 0.0, 18.94], [1.94, 3.3, 18.94], [3.89, 4.83, 20.06], [1.94, 1.76, 21.18], [0.0, 0.0, 22.3], [0.0, 3.3, 22.3], [1.94, 4.83, 23.42], [0.0, 1.76, 24.55], [1.94, 0.03, 25.72], [1.94, 3.31, 25.64], [0.0, 4.86, 26.75], [1.94, 1.79, 27.91], [0.01, 0.59, 29.72], [0.0, 3.38, 28.89], [1.94, 4.99, 29.94], [3.88, 3.76, 54.82], [1.94, 2.67, 54.07], [1.95, 2.67, 51.72], [3.89, 1.58, 50.94], [3.89, 1.58, 48.59], [3.89, 3.79, 47.81], [3.89, 3.78, 45.46], [1.95, 2.69, 44.67], [1.95, 2.68, 42.32], [3.89, 1.59, 41.53], [3.89, 1.58, 39.18], [3.89, 3.79, 38.4], [0.0, 3.78, 36.03], [1.95, 2.69, 35.23], [1.95, 2.65, 32.87], [0.0, 1.66, 31.94], [3.88, 3.75, 56.32], [1.94, 0.46, 54.82], [3.88, 5.97, 54.07], [0.0, 5.96, 51.72], [1.95, 4.88, 50.94], [1.95, 4.88, 48.59], [1.95, 0.5, 47.81], [1.95, 0.48, 45.46], [3.89, 5.99, 44.67], [3.89, 5.98, 42.32], [1.95, 4.89, 41.53], [1.95, 4.88, 39.18], [1.95, 0.5, 38.4], [1.95, 0.5, 36.05], [0.0, 6.0, 35.28], [0.0, 6.09, 32.92], [1.95, 4.91, 32.28], [1.94, 0.46, 56.32]], "largest_force_eV_per_A": 0.022}, "spins_of_the_dangling_bonds": ["from a start with opposed spins, and in our DFT code's spheres, the 2 atoms with dangling bonds on Si's joining face keep 0.22 µB, of both signs, when it's bare, and next to none in the joined cell", "spin on the dangling bonds of its joining face lowers Si's bare slab by 0.21 J/m², once it's relaxed again", "starting the dangling bonds with spin lowers the joined cell by next to nothing"], "notes_on_the_results": {"warnings": ["Alone, the slab of Si isn't fully reconstructed, and only its spins keep states out of the depths of its gap. Its bare levels, the dipole and the work may therefore be far from a real surface's, and so may the line-up where the crystals hardly bond.", "The dangling bonds' spins were started only in the collinear ways that the method names, on structures that were found without them. r²SCAN often favours magnetism too much, and the real face may have none."]}, "run_times": ["structure search with the learned potential PET-MAD and D3 (62 atoms): 101 s on 16 vCPUs (AMD EPYC).", "r²SCAN+rVV10 potentials and edges of a bulk crystal in our DFT code, 2 runs (2 to 4 atoms): 3 to 5 s each on 16 vCPUs (AMD EPYC, Intel Xeon).", "HSE06 band edges of a bulk crystal in our DFT code, 2 runs (2 to 4 atoms): 6 to 14 s each on 16 vCPUs (AMD EPYC, Intel Xeon).", "r²SCAN+rVV10 relaxation of a slab in our DFT code, 3 runs (28 to 62 atoms): 38 to 157 s each on 16 vCPUs (Intel Xeon).", "r²SCAN+rVV10 single point of a slab in our DFT code, 3 runs (28 to 62 atoms): 22 to 74 s each on 16 vCPUs (Intel Xeon).", "r²SCAN+rVV10 single point of a slab, from further starts of its spins, in our DFT code, 4 runs (34 to 62 atoms): 32 to 259 s each on 16 vCPUs (AMD EPYC, Intel Xeon).", "r²SCAN+rVV10 relaxation of a slab, from further starts of its spins, in our DFT code (34 atoms): 42 s on 16 vCPUs (AMD EPYC).", "HSE06 band edges of AgScSe₂, at listed points and over the zone, in our DFT code (4 atoms): 13 s on 16 vCPUs (Intel Xeon).", "HSE06 band edges of Si, at listed points and over the zone, in our DFT code (2 atoms): 7 s on 16 vCPUs (AMD EPYC)."]}